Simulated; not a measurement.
{"formula": "SrNiC", "space_group": "P4/nmm", "property": "plasma frequency and Fermi velocity", "method": {"name": "r²SCAN+rVV10", "program": "The DFT code and BoltzTraP2 26.3.1", "known_error": "In our tests on 28 metals, its plasma frequencies missed the measured ones by 13% in the median and were mostly too high, most of all in the magnets Fe and FeSn, at 1.7 and 2.6 times the measured."}, "notes": ["BoltzTraP2 interpolated the bands from 440 irreducible k-points. The sums over the Fermi surface are at 300 K, without spin–orbit coupling. The plasma frequency is Drude's, unscreened. All electrons are taken to have one mean free path λ, which isn't calculated. Correlations that make electrons heavier are left out."], "structure": {"origin_choice": 2, "cell": {"a": 3.472, "c": 8.769}, "sites": [["Sr", "2c", 0.25, 0.25, 0.287], ["Ni", "2a", 0.75, 0.25, 0], ["C", "2c", 0.25, 0.25, 0.8905]], "relaxed_in": "r²SCAN+rVV10", "starting_structure": "a guess, made by putting other elements into a known structure and scaling its cell"}, "values": {"plasma_frequency_eV": 3.7, "rms_fermi_velocity_1e5_m_per_s": 4.55, "resistivity_times_mean_free_path_1e-16_ohm_m2": 16.5, "lowest_plasma_frequency_eV": 1.36, "highest_plasma_frequency_eV": 4.43, "resistivity_times_mean_free_path_along_best_axis_1e-16_ohm_m2": 11.5, "resistivity_times_mean_free_path_along_worst_axis_1e-16_ohm_m2": 122}, "ground_state": {"method": "r²SCAN+rVV10", "program": "dft", "energy_above_hull_meV_per_atom": 248, "magnetic_order": "none"}, "notes_on_the_results": {"notes": ["The plasma frequency is 4.43 eV in the ab plane and 1.36 along c, with a root mean square of 3.70. On their own k-mesh, these sums have 0.45 states per eV and atom at the Fermi level.", "The resistivity times λ is 11.5 × 10⁻¹⁶ Ω m² in the ab plane and 122 along c, with a harmonic mean of 16.5."]}, "run_times": {"this_property": ["r²SCAN+rVV10 single point with band energies, 2 runs (6 atoms, 384 k-points): 9 s (bands at 84 k-points) and 12 s (bands at 192 k-points) on 4 vCPUs (AMD EPYC).", "r²SCAN+rVV10 single point with band energies, 3 runs (6 atoms, 384 k-points): from 6 s (bands at 440 k-points) to 8 s (bands at 320 k-points) on 16 vCPUs (AMD EPYC), summing to 20 s.", "BoltzTraP2, band interpolation and Boltzmann transport, 3 runs (6 atoms, 5 bands): from 3 s (84 irreducible k-points) to 6 s (440 irreducible k-points) on 4 vCPUs (AMD EPYC), summing to 13 s.", "Together these used 7.6 vCPU-minutes."]}}